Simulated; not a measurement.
{"formula": "BaLaNi2P2", "space_group": "P-3m1", "property": "Bader charges", "method": {"name": "r²SCAN, with Bader's analysis of the density", "program": "our DFT code", "known_error": "In our tests on over 100 crystals, our DFT code's and VASP's mean charges of an element differed by 0.01 e in the median, and by about 0.3 e at most, in perchlorates, where our DFT code's match a calculation with all the electrons."}, "notes": ["A Bader charge is not an oxidation state: in a salt it's usually smaller, and in an alloy it also counts how the atoms share the space.", "Our own script averages the atoms' charges, and gives any maximum of the density on a bond between two like atoms of a non-metal or metalloid to those atoms.", "Electrons between the atoms, as in an electride, count as an atom's unless the density has a maximum there."], "structure": {"cell": {"a": 3.998, "c": 8.926}, "sites": [["Ba", "1a", 0, 0, 0], ["La", "1b", 0, 0, 0.5], ["Ni", "2d", "1/3", "2/3", 0.2689], ["P", "2d", "1/3", "2/3", 0.7309]], "relaxed_in": "r²SCAN", "starting_structure": "a guess, made by putting other elements into a known structure and scaling its cell"}, "values": {"mean_charges_e": {"Ba": 1.23, "La": 1.58, "Ni": -0.23, "P": -1.18}, "mean_basin_volumes_Å3": {"Ba": 25.6, "La": 20.7, "Ni": 15.9, "P": 22.7}}, "ground_state": {"method": "r²SCAN", "program": "our DFT code", "energy_above_hull_meV_per_atom": 62, "magnetic_order": "none"}, "run_times": {"this_property": ["Our DFT code, r²SCAN single point with Bader charges (6 atoms, 882 k-points): 21 s on 4 vCPUs (AMD EPYC)."]}}